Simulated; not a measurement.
{"formula": "La6Sb4O12Se3", "space_group": "Fd-3m", "property": "effective masses", "method": {"name": "r²SCAN without spin–orbit coupling or phonons, as the bare bands' conductivity masses, averaged over each edge's carriers at 300 K", "program": "The DFT code and BoltzTraP2 26.3.1", "known_error": "In our tests against HSE06 with spin–orbit coupling, r²SCAN's mean masses were 8% off for the electrons of 12 semiconductors and 13% off for the holes of nine, which were mostly too light."}, "notes": ["The distance to the next band is the least at one k-point, among the states within 0.1 eV of the edge.", "Spin–orbit coupling on its heavy atoms can change the masses markedly.", "The remaining notes are on the crystal's structure and ground state.", "The gap in r²SCAN is typically 20 to 30% too narrow, by our tests."], "values": {"electron_mass_mₑ": 0.74, "electron_density_of_states_mass_mₑ": 1.1, "effective_density_of_conduction_states_at_300_K_per_cm3": 3.1e+19, "conduction_bottom_at": "Γ", "distance_to_the_next_conduction_band_eV": 0.0, "hole_mass_mₑ": 0.37, "hole_density_of_states_mass_mₑ": 0.34, "effective_density_of_valence_states_at_300_K_per_cm3": 5e+18, "valence_top_at": "Γ", "distance_to_the_next_valence_band_eV": 0.95}, "structure": {"origin_choice": 2, "cell": {"a": 15.487}, "sites": [["La", "48f", 0.3247, 0.125, 0.125], ["Sb", "32e", 0.2856, 0.2856, 0.2856], ["O", "96g", 0.0317, 0.0317, 0.8444], ["Se", "8a", 0.125, 0.125, 0.125], ["Se", "16d", 0.5, 0.5, 0.5]], "relaxed_in": "r²SCAN", "starting_structure": "a guess, made by putting other elements into another crystal's structure, and relaxing or resizing it with learned potentials"}, "ground_state": {"method": "r²SCAN", "program": "dft", "energy_above_hull_meV_per_atom": 0, "magnetic_order": "none"}, "notes_on_the_results": {"notes": ["Two bands meet at the conduction bottom, to within 5 meV."]}, "run_times": {"this_property": ["r²SCAN single point with band energies, 6 runs (50 atoms, 16 k-points): from 15 s (bands at 8 k-points) to 3.8 min (bands at 320 k-points) on 16 vCPUs (AMD EPYC), summing to 8.0 min.", "BoltzTraP2, band interpolation and Boltzmann transport (50 atoms, 7 bands, 70 irreducible k-points): 6 s on 4 vCPUs (Intel Xeon).", "Together these used 2.1 vCPU-hours."]}}